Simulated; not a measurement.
{"material": "F-43m NiMnSb(111) on Fm-3m SrF₂(111)", "family": "metals on semiconductors and insulators", "design": {"substrate": "SrF2", "film": "NiMnSb", "fit": 1}, "method": "One abrupt interface between two stoichiometric slabs in vacuum, at 0 K, with the film strained to the substrate. Indices are on the axes of each space group's standard setting. Each crystal was relaxed beforehand in r²SCAN+rVV10 in VASP. The learned potential PET-MAD ranked its faces and endings, and with D3 chose the arrangement, and but for magnetic metals and some other magnets set the film's thinning and inner displacements and each slab's far face, which DFT holds as they are. r²SCAN+rVV10 in our DFT code (PAW, 480 eV, dipole correction) relaxed up to 6 Å on each side of the interface, and the same atoms of each slab alone, for up to three pairs of endings. The values are those of the pair with the highest work of separation less the cost of its two cuts, which is the potential's less what the bare slabs gain in DFT. Band edges are those of the unstrained bulk crystals in HSE06, plus any spin–orbit shift from r²SCAN in VASP, lined up by the atoms' potentials in each slab's middle, and followed to the interface along any field there.", "check_against_measurements": {"summary": "The barriers were compared with published measurements on 249 pairs, whatever face was measured and with a pair's two barriers related by its measured gap, and were 0.45 eV off for electrons and 0.53 for holes (root mean square), with the largest misses on wide gaps. Their differences between two substrates under one metal beat predicting none, though for electrons only narrowly without the gaps of over 5 eV, but those between two metals on one substrate didn't: they were 0.44 eV off against 0.38, though 70% of those measured at 0.2 eV or more had the right sign. The works were compared with those of 62 pairs, mostly from liquid drops on ceramics or glass and then raised by 28% (the median by which the solid metals' calculated surface energies exceed their liquids' measured surface tensions), and were 0.76 J/m² too high on average, most of all on nitrides, SiC and diamond, and their differences were worse than predicting none (1.04 against 0.54 J/m²). The dipole is unchecked. Where two metals' barriers were calculated to differ by 0.65 eV or more, the measured difference was typically a third of that, so a ranking of metals is the calculation's, and may not hold in real contacts. The 25 electron barriers that were calculated at 0.6 eV or less, with 1.5 eV or more for holes, were 0.5 eV too low on average. About a fifth of the library was added after this comparison: most of its magnets, ordered alloys and semimetals, every crystal of over 24 atoms, and those with Pr, Nd or a noble gas. Eleven electron barriers with those metals, seven of them Cr's, were then 0.77 eV off, or 0.43 without Cr on BN, which was 2.2 eV too low. Three more were stopped unfinished.", "properties": {"electron barrier": {"bar": "missed, with an error in a change of substrate of 0.63 eV, against a bar of 0.40 and 1.31 for predicting no change", "least_change_taken_as_resolved": "0.65 eV"}, "hole barrier": {"bar": "missed, with an error in a change of substrate of 0.80 eV, against a bar of 0.40 and 1.71 for predicting no change", "least_change_taken_as_resolved": "0.8 eV"}}, "failed": {"a barrier's change between two metals on one substrate": "an error of 0.44 eV, against a bar of 0.40 and 0.38 for predicting no change", "work of separation": "an error in a change of 1.04 J/m², against a bar of 0.45 and 0.54 for predicting no change"}}, "known_limit": "Against measurements of liquid metals on crystals with a gap, this method's works of separation did worse than predicting no change. They are those of ideal, clean faces, and can be many times the measured ones, above all on diamond, SiC and nitrides. Our DFT code often warns that a k-mesh, which is shifted off Γ, lacks the crystal's symmetry. For 107 bulk crystals with that warning, the HSE06 gaps were within 0.1 eV of VASP's. Its effect on the slabs is untested.", "warnings": ["r²SCAN often makes a magnetic metal's moments too large, as it may NiMnSb's.", "Nothing tests how far the two crystals would react in time, or whether this interface could be grown. Other faces, endings or oxygen contents can give very different values."], "substrate": {"formula": "SrF2", "space_group": "Fm-3m", "lattice_lengths_A": [5.774, 5.774, 5.774], "face": "(111)", "cells_in_the_ending": 1, "outer_planes_before_relaxing": "F, Sr at 0.8 Å, F at 1.7 Å", "on_the_relaxed_bare_face": "each element's outermost atom lies at a depth of 0.0 Å for F and 0.8 Å for Sr", "hse06_gap_eV": 9.07, "r2scan_rvv10_gap_without_spin_orbit_coupling_eV": 7.5, "spin_orbit_coupling_included": true, "bare_ionisation_energy_eV": 9.42, "bare_electron_affinity_eV": 0.35}, "film": {"formula": "NiMnSb", "space_group": "F-43m", "lattice_lengths_A": [5.867, 5.867, 5.867], "face": "(111)", "cells_in_the_ending": 1, "outer_planes_before_relaxing": "Mn, Ni at 0.8 Å, Sb at 1.7 Å", "on_the_relaxed_bare_face": "each element's outermost atom lies at a depth of 0.0 Å for Mn, 0.8 Å for Ni and 1.7 Å for Sb", "note": "The lattice lengths are the unstrained crystal's, and the bare levels the strained film's.", "bare_work_function_eV": 4.07}, "fit": "1 cell of NiMnSb(111) on 1 of SrF₂(111), with [1-10] along [10-1], in 14.4 Å² and 30 atoms; the film is strained by −1.6% and −1.6% in the plane and +1.7% along its normal", "values": {"electron_barrier_eV": 2.51, "hole_barrier_eV": 6.57, "work_of_separation_J_per_m2": 1.15, "shortest_distance_across_A": 2.07, "interface_dipole_eV": 1.21}, "standard_errors": {}, "definitions": {"electron_barrier_eV": "The substrate's conduction edge less the Fermi level.", "hole_barrier_eV": "The Fermi level less the substrate's valence edge.", "work_of_separation_J_per_m2": "The energy to part the interface into two relaxed slabs, with the film still strained.", "shortest_distance_across_A": "The shortest distance between an atom of the substrate and one of the film.", "interface_dipole_eV": "How far joining raises the film's levels against the substrate's, from where a common vacuum level puts them."}, "search": ["the learned potential PET-MAD, with D3's dispersion, relaxed 32 placings, and has a work of separation of 2.12 J/m² for this one", "SrF₂ ends, before relaxing and in one cell of its face, in F, Sr at 0.8 Å, F at 1.7 Å", "NiMnSb ends, before relaxing and in one cell of its face, in Mn, Ni at 0.8 Å, Sb at 1.7 Å", "the potential has no spin, and was given Ti in place of Mn", "in the search, magnetic NiMnSb kept its bulk's structure throughout"], "other_endings": [], "bonding": "shortest distance across 2.07 Å (Mn–F, the film's atom first); contacts within 1.17 times their covalent radii and 0.7 Å of both atoms' shortest: Mn–F 6.9 per nm² at 2.07 Å, Ni–Sr 6.9 per nm² at 3.62 Å", "magnetism": ["bulk NiMnSb is ferromagnetic, with 3.9 µB on Mn and 4.0 µB for each formula unit, which came lowest from 9 collinear starts in VASP's r²SCAN before it was relaxed, by 77 meV for each magnetic atom; longer and non-collinear orders weren't tried, and the real crystal's may differ", "in our DFT code's spheres, which differ from VASP's, its magnetic atoms nearest the interface have 3.6 µB on Mn, against 4.0 µB on Mn at the bare face; inside the slab they have 3.8 µB on Mn", "with spins started as in the bulk, the joined cell has 15.7 µB, and its parts 16.0"], "moments_of_the_structures_atoms_bohr_magnetons": [0.0, -0.0, 0.0, 0.0, -0.0, 0.0, 0.0, -0.0, 0.0, 0.0, -0.0, -0.0, -0.0, -0.0, -0.0, 0.0, -0.01, 0.02, -0.08, 0.19, 3.77, -0.05, 0.22, 3.84, -0.06, 0.17, 3.79, -0.07, 0.19, 3.56], "structure": {"cell_A": [[4.083, 0.0, 0.0], [-2.041, 3.536, 0.0], [0.0, 0.0, 46.08]], "symbols": "F Sr F F Sr F F Sr F F Sr F F Sr F F Sr F Sb Ni Mn Sb Ni Mn Sb Ni Mn Sb Ni Mn", "substrate_atoms": 18, "positions_from_the_learned_potential_A": [[0.0, 0.0, 6.88], [2.04, 1.18, 7.7], [0.0, 2.36, 8.53], [2.04, 1.18, 10.17], [-0.0, 2.36, 11.01], [0.0, 0.0, 11.85], [0.0, 2.36, 13.52], [0.0, 0.0, 14.35], [2.04, 1.18, 15.18], [0.0, 0.0, 16.85], [2.04, 1.18, 17.68], [0.0, 2.36, 18.52], [2.04, 1.18, 20.18], [-0.0, 2.36, 20.95], [4.08, 0.0, 21.87], [0.0, 2.36, 23.56], [0.0, 0.0, 24.3], [2.04, 1.18, 25.15], [0.0, 2.36, 39.2], [0.0, 0.0, 38.34], [2.04, 1.18, 37.48], [0.0, 0.0, 35.75], [2.04, 1.18, 34.89], [0.0, 2.36, 34.03], [2.04, 1.18, 32.31], [0.0, 2.36, 31.45], [0.0, 0.0, 30.58], [0.0, 2.36, 28.86], [0.0, 0.0, 28.0], [2.04, 1.18, 27.14]], "relaxed_positions_A": [[0.0, 0.0, 6.88], [2.04, 1.18, 7.7], [0.0, 2.36, 8.53], [2.04, 1.18, 10.17], [-0.0, 2.36, 11.01], [0.0, 0.0, 11.85], [0.0, 2.36, 13.52], [0.0, 0.0, 14.35], [2.04, 1.18, 15.18], [0.0, 0.0, 16.85], [2.04, 1.18, 17.68], [0.0, 2.36, 18.52], [2.04, 1.18, 20.18], [-0.0, 2.36, 21.02], [4.08, 0.0, 21.86], [-0.0, 2.36, 23.52], [-0.0, 0.0, 24.36], [2.04, 1.18, 25.1], [0.0, 2.36, 39.18], [0.0, 0.0, 38.32], [2.04, 1.18, 37.46], [0.0, 0.0, 35.73], [2.04, 1.18, 34.87], [0.0, 2.36, 34.01], [2.04, 1.18, 32.29], [0.0, 2.36, 31.41], [0.01, 0.0, 30.53], [0.0, 2.36, 28.84], [0.0, 0.0, 27.97], [2.04, 1.18, 27.17]], "largest_force_eV_per_A": 0.036}, "run_times": ["structure search with the learned potential PET-MAD and D3 (30 atoms): 60 s on 16 vCPUs (Intel Xeon).", "r²SCAN+rVV10 potentials and edges of a bulk crystal in our DFT code (3 atoms): 8 s on 16 vCPUs (Intel Xeon).", "HSE06 band edges of a bulk crystal in our DFT code (3 atoms): 9 s on 16 vCPUs (Intel Xeon).", "r²SCAN+rVV10 relaxation of a slab in our DFT code, 3 runs (12 to 30 atoms): 14 to 310 s each on 16 vCPUs (AMD EPYC).", "r²SCAN+rVV10 single point of a slab in our DFT code, 3 runs (12 to 30 atoms): 24 to 152 s each on 16 vCPUs (AMD EPYC)."]}